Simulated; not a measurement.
{"series": "Adsorption of H2S and the thiols, RSH, on bare C54-TiSi₂(001)", "what_changes": "the group R", "about": "These values are gathered from the members' own records, and the series may have further members that aren't given here. A pair of members is compared in the methods that have both. The methods disagree on it if two put it in opposite orders, each by more than any stated margin, and it's otherwise too close to tell if one is within that margin. Signs are counted likewise. A percentage is null where the mean size is within the margin. Agreement between methods doesn't show that they're right.", "quantities": [{"quantity": "adsorption energy, in eV", "methods_and_checks": ["Plane-wave PAW DFT, with one adsorbate in a periodic slab's cell. A learned potential proposed the poses, r²SCAN+rVV10 relaxed the best, and the other functionals took its lowest structure, which they relaxed again on metals and left as it was elsewhere, so another form may be lower in them. Each value is for the lowest structure found in which the adsorbate stays whole, counted from the clean slab and the free adsorbate, and is negative for binding. A member that reacted in every start, or in effect in its lowest structure, is missing. Reactions weren't searched for and no barrier was calculated, so a member with no remark on a lower product may be only metastable too. Members can also differ in their cell, as each one's coverage shows, and unlike surfaces in their slab's thickness and in how fully they're ended."], "members": [{"member": "H2S", "note": "0.6 per nm²; S bonded to the surface's Ti at 2.60 Å; counted from a metastable form of the clean slab; the search also met a lower product of a reaction, at -1.81 eV in r²SCAN+rVV10; its class is unchecked against measurements", "r²SCAN+rVV10": -0.92, "rev-vdW-DF2": -0.9, "optB88-vdW": -0.93, "RPBE": -0.43}, {"member": "MeSH", "note": "0.6 per nm²; S bonded to the surface's Ti at 2.57 Å; counted from a metastable form of the clean slab; its class is unchecked against measurements", "r²SCAN+rVV10": -1.17, "rev-vdW-DF2": -1.14, "RPBE": -0.54}, {"member": "EtSH", "note": "0.6 per nm²; S bonded to the surface's Ti at 2.56 Å; counted from a metastable form of the clean slab; its class is unchecked against measurements", "r²SCAN+rVV10": -1.21, "rev-vdW-DF2": -1.17}, {"member": "BuSH", "note": "0.6 per nm²; S bonded to the surface's Ti at 2.57 Å; counted from a metastable form of the clean slab; its class is unchecked against measurements", "r²SCAN+rVV10": -1.44, "rev-vdW-DF2": -1.39, "optB88-vdW": -1.48}], "agreement": {"margin": 0.05, "all methods": {"on_each_member's_sign": {"agree": 4, "disagree": 0}, "on_each_pair's_order": {"agree": 5, "disagree": 0, "too_close_to_tell": 1}}, "rev-vdW-DF2 against r²SCAN+rVV10": {"on_each_member's_sign": {"agree": 4, "disagree": 0}, "on_each_pair's_order": {"agree": 5, "disagree": 0, "too_close_to_tell": 1}, "mean_difference": 0.035, "mean_absolute_difference_as_percent_of_the_mean_size": 3.0, "mean_absolute_difference_in_changes_between_members_as_percent_of_their_mean_size": 6.3}, "optB88-vdW against r²SCAN+rVV10": {"on_each_member's_sign": {"agree": 2, "disagree": 0}, "on_each_pair's_order": {"agree": 1, "disagree": 0}, "mean_difference": -0.025, "mean_absolute_difference_as_percent_of_the_mean_size": 2.1, "mean_absolute_difference_in_changes_between_members_as_percent_of_their_mean_size": 5.8}, "RPBE against r²SCAN+rVV10": {"on_each_member's_sign": {"agree": 2, "disagree": 0}, "on_each_pair's_order": {"agree": 1, "disagree": 0}, "mean_difference": 0.56, "mean_absolute_difference_as_percent_of_the_mean_size": 53.6, "mean_absolute_difference_in_changes_between_members_as_percent_of_their_mean_size": 56.0}}}]}